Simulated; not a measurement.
{"formula": "BaPt2B", "space_group": "Ima2", "property": "Bader charges", "method": {"name": "r²SCAN, with Bader's analysis of the density", "program": "our DFT code", "known_error": "In our tests on over 100 crystals, our DFT code's and VASP's mean charges of an element differed by 0.01 e in the median, and by about 0.3 e at most, in perchlorates, where our DFT code's match a calculation with all the electrons."}, "notes": ["A Bader charge is not an oxidation state: in a salt it's usually smaller, and in an alloy it also counts how the atoms share the space.", "Our own script averages the atoms' charges, and gives any maximum of the density on a bond between two like atoms of a non-metal or metalloid to those atoms.", "Electrons between the atoms, as in an electride, count as an atom's unless the density has a maximum there.", "The values leave out spin–orbit coupling."], "structure": {"cell": {"a": 5.451, "b": 10.854, "c": 5.679}, "sites": [["Ba", "4b", 0.25, 0.1298, 0], ["Pt", "4a", 0, 0, 0.4927], ["Pt", "4b", 0.25, 0.7143, 0.8055], ["B", "4b", 0.25, 0.6217, 0.1361]], "relaxed_in": "r²SCAN", "starting_structure": "a guess, made by putting other elements into another crystal's structure, and relaxing or resizing it with learned potentials"}, "values": {"mean_charges_e": {"Ba": 1.36, "Pt": -0.84, "B": 0.32}, "mean_basin_volumes_Å3": {"Ba": 26.0, "Pt": 24.7, "B": 8.6}}, "ground_state": {"method": "r²SCAN", "program": "our DFT code", "energy_above_hull_meV_per_atom": 0, "magnetic_order": "none"}, "run_times": {"this_property": ["Our DFT code, r²SCAN single point with Bader charges (8 atoms, 600 k-points): 42 s on 4 vCPUs (AMD EPYC)."]}}